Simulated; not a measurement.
{"material": "Fm-3m YSb(100) on P6₃mc ZnO(10-10)", "family": "metals on semiconductors and insulators", "design": {"substrate": "ZnO", "film": "YSb", "fit": 1}, "method": "One abrupt interface between two stoichiometric slabs in vacuum, at 0 K, with the film strained to the substrate. Indices are on the axes of each space group's standard setting. Each crystal was relaxed beforehand in r²SCAN+rVV10 in VASP. The learned potential PET-MAD ranked its faces and endings, and with D3 chose the arrangement, and but for magnetic metals and some other magnets set the film's thinning and inner displacements and each slab's far face, which DFT holds as they are. r²SCAN+rVV10 in our DFT code (PAW, 480 eV, dipole correction) relaxed up to 6 Å on each side of the interface, and the same atoms of each slab alone, for up to three pairs of endings. The values are those of the pair with the highest work of separation less the cost of its two cuts, which is the potential's less what the bare slabs gain in DFT. Band edges are those of the unstrained bulk crystals in HSE06, plus any spin–orbit shift from r²SCAN in VASP, lined up by the atoms' potentials in each slab's middle, and followed to the interface along any field there.", "check_against_measurements": {"summary": "The barriers were compared with published measurements on 249 pairs, whatever face was measured and with a pair's two barriers related by its measured gap, and were 0.45 eV off for electrons and 0.53 for holes (root mean square), with the largest misses on wide gaps. Their differences between two substrates under one metal beat predicting none, though for electrons only narrowly without the gaps of over 5 eV, but those between two metals on one substrate didn't: they were 0.44 eV off against 0.38, though 70% of those measured at 0.2 eV or more had the right sign. The works were compared with those of 62 pairs, mostly from liquid drops on ceramics or glass and then raised by 28% (the median by which the solid metals' calculated surface energies exceed their liquids' measured surface tensions), and were 0.76 J/m² too high on average, most of all on nitrides, SiC and diamond, and their differences were worse than predicting none (1.04 against 0.54 J/m²). The dipole is unchecked. Where two metals' barriers were calculated to differ by 0.65 eV or more, the measured difference was typically a third of that, so a ranking of metals is the calculation's, and may not hold in real contacts. The 25 electron barriers that were calculated at 0.6 eV or less, with 1.5 eV or more for holes, were 0.5 eV too low on average. About a fifth of the library was added after this comparison: most of its magnets, ordered alloys and semimetals, every crystal of over 24 atoms, and those with Pr, Nd or a noble gas. Eleven electron barriers with those metals, seven of them Cr's, were then 0.77 eV off, or 0.43 without Cr on BN, which was 2.2 eV too low. Three more were stopped unfinished.", "properties": {"electron barrier": {"bar": "missed, with an error in a change of substrate of 0.63 eV, against a bar of 0.40 and 1.31 for predicting no change", "least_change_taken_as_resolved": "0.65 eV"}, "hole barrier": {"bar": "missed, with an error in a change of substrate of 0.80 eV, against a bar of 0.40 and 1.71 for predicting no change", "least_change_taken_as_resolved": "0.8 eV"}}, "failed": {"a barrier's change between two metals on one substrate": "an error of 0.44 eV, against a bar of 0.40 and 0.38 for predicting no change", "work of separation": "an error in a change of 1.04 J/m², against a bar of 0.45 and 0.54 for predicting no change"}}, "known_limit": "Against measurements of liquid metals on crystals with a gap, this method's works of separation did worse than predicting no change. They are those of ideal, clean faces, and can be many times the measured ones, above all on diamond, SiC and nitrides.", "warnings": ["Nothing tests how far the two crystals would react in time, or whether this interface could be grown. Other faces, endings or oxygen contents can give very different values."], "caution": "Some of these results are doubtful; see the notes after them.", "substrate": {"formula": "ZnO", "space_group": "P6_3mc", "lattice_lengths_A": [3.232, 3.232, 5.202], "face": "(10-10)", "cells_in_the_ending": 1, "outer_planes_before_relaxing": "ZnO, ZnO at 0.9 Å, ZnO at 2.8 Å", "on_the_relaxed_bare_face": "each element's outermost atom lies at a depth of 0.0 Å for O and 0.3 Å for Zn", "hse06_gap_eV": 2.52, "r2scan_rvv10_gap_without_spin_orbit_coupling_eV": 1.19, "spin_orbit_coupling_included": true, "bare_ionisation_energy_eV": 7.07, "bare_electron_affinity_eV": 4.55}, "film": {"formula": "YSb", "space_group": "Fm-3m", "lattice_lengths_A": [6.192, 6.192, 6.192], "face": "(100)", "cells_in_the_ending": 1, "outer_planes_before_relaxing": "YSb, YSb at 3.1 Å", "on_the_relaxed_bare_face": "each element's outermost atom lies at a depth of 0.0 Å for Sb and 0.2 Å for Y", "note": "The lattice lengths are the unstrained crystal's, and the bare levels the strained film's.", "bare_work_function_eV": 4.09}, "fit": "5 cells of YSb(100) on 6 of ZnO(10-10), with [001] along [1-210], in 100.9 Å² and 232 atoms; the film is strained by +4.4% and +0.8% in the plane and −0.5% along its normal", "values": {"electron_barrier_eV": 0.0, "hole_barrier_eV": 2.52, "work_of_separation_J_per_m2": 1.19, "shortest_distance_across_A": 2.22, "interface_dipole_eV": -0.46}, "standard_errors": {"electron_barrier_eV": 0.2, "hole_barrier_eV": 0.2, "interface_dipole_eV": 0.2}, "definitions": {"electron_barrier_eV": "The substrate's conduction edge less the Fermi level.", "hole_barrier_eV": "The Fermi level less the substrate's valence edge.", "work_of_separation_J_per_m2": "The energy to part the interface into two relaxed slabs, with the film still strained.", "shortest_distance_across_A": "The shortest distance between an atom of the substrate and one of the film.", "interface_dipole_eV": "How far joining raises the film's levels against the substrate's, from where a common vacuum level puts them.", "standard_errors": "Rough allowances for tied endings, a field in a slab, charge in r²SCAN's bands or a semimetal's gap on the k-mesh. They aren't statistical, and leave out the method's own error."}, "search": ["the learned potential PET-MAD, with D3's dispersion, relaxed 32 placings, and has a work of separation of 1.22 J/m² for this one", "ZnO ends, before relaxing and in one cell of its face, in ZnO, ZnO at 0.9 Å, ZnO at 2.8 Å", "YSb ends, before relaxing and in one cell of its face, in YSb, YSb at 3.1 Å"], "other_endings": [], "bonding": "shortest distance across 2.22 Å (Y–O, the film's atom first); contacts within 1.17 times their covalent radii and 0.7 Å of both atoms' shortest: Y–O 4.0 per nm² at 2.22–2.31 Å, Sb–Zn 4.0 per nm² at 2.57–2.89 Å, Y–Zn 2.0 per nm² at 2.89–3.32 Å", "structure": {"cell_A": [[-6.464, 0.0, 0.0], [-3.232, -15.606, 0.0], [0.0, 0.0, 46.08]], "symbols": "Zn O Zn O Zn O Zn O Zn O Zn O Zn O Zn O Zn O Zn O Zn O Zn O Zn O Zn O Zn O Zn O Zn O Zn O Zn O Zn O Zn O Zn O Zn O Zn O Zn O Zn O Zn O Zn O Zn O Zn O Zn O Zn O Zn O Zn O Zn O Zn O Zn O Zn O Zn O Zn O Zn O Zn O Zn O Zn O Zn O Zn O Zn O Zn O Zn O Zn O Zn O Zn O Zn O Zn O Zn O Zn O Zn O Zn O Zn O Zn O Zn O Zn O Zn O Zn O Zn O Zn O Zn O Zn O Zn O Zn O Zn O Zn O Zn O Zn O Zn O Zn O Zn O Zn O Zn O Zn O Zn O Zn O Zn O Zn O Zn O Zn O Zn O Zn O Zn O Zn O Zn O Zn O Zn O Zn O Zn O Zn O Y Sb Y Sb Y Sb Y Sb Y Sb Y Sb Y Sb Y Sb Y Sb Y Sb Y Sb Y Sb Y Sb Y Sb Y Sb Y Sb Y Sb Y Sb Y Sb Y Sb", "substrate_atoms": 192, "positions_from_the_learned_potential_A": [[-4.86, -10.58, 7.24], [-4.85, -7.19, 6.91], [-3.23, -7.8, 7.71], [-3.24, -9.76, 7.84], [-3.23, -10.41, 9.74], [-3.23, -7.17, 9.67], [-4.85, -7.78, 10.59], [-4.85, -9.76, 10.62], [-4.85, -10.4, 12.47], [-4.85, -7.18, 12.47], [-3.23, -7.8, 13.41], [-3.23, -9.78, 13.41], [-3.23, -10.4, 15.27], [-3.23, -7.18, 15.27], [-4.85, -7.8, 16.21], [-4.85, -9.78, 16.21], [-4.85, -10.4, 18.07], [-4.85, -7.18, 18.07], [-3.23, -7.8, 19.01], [-3.23, -9.78, 19.01], [-3.23, -10.4, 20.87], [-3.23, -7.18, 20.87], [-4.85, -7.8, 21.8], [-4.85, -9.78, 21.8], [-4.85, -10.36, 23.69], [-4.85, -7.16, 23.68], [-6.47, -7.77, 24.59], [-6.51, -9.74, 24.55], [-3.09, -10.41, 26.4], [-3.25, -7.18, 26.51], [-4.85, -8.13, 27.25], [-4.85, -9.98, 26.91], [-4.86, -5.38, 7.24], [-4.85, -1.99, 6.91], [-3.23, -2.59, 7.71], [-3.24, -4.56, 7.84], [-3.23, -5.21, 9.74], [-3.23, -1.97, 9.67], [-4.85, -2.58, 10.59], [-4.85, -4.56, 10.62], [-4.85, -5.2, 12.47], [-4.85, -1.97, 12.47], [-3.23, -2.6, 13.41], [-3.23, -4.57, 13.41], [-3.23, -5.2, 15.27], [-3.23, -1.97, 15.27], [-4.85, -2.6, 16.21], [-4.85, -4.57, 16.21], [-4.85, -5.2, 18.07], [-4.85, -1.97, 18.07], [-3.23, -2.6, 19.01], [-3.23, -4.57, 19.01], [-3.23, -5.2, 20.87], [-3.23, -1.97, 20.87], [-4.85, -2.6, 21.8], [-4.85, -4.57, 21.8], [-4.85, -5.18, 23.69], [-4.85, -2.03, 23.68], [-6.46, -2.64, 24.59], [-6.47, -4.61, 24.71], [-3.14, -5.17, 26.6], [-3.35, -1.99, 26.46], [-4.85, -2.79, 27.46], [-4.84, -4.93, 27.59], [-8.09, -10.58, 7.24], [-1.62, -7.19, 6.91], [-6.47, -7.8, 7.71], [-6.47, -9.76, 7.84], [-6.47, -10.41, 9.74], [-6.47, -7.17, 9.67], [-1.62, -7.78, 10.59], [-8.08, -9.76, 10.62], [-8.08, -10.4, 12.47], [-1.62, -7.18, 12.47], [-6.46, -7.8, 13.41], [-6.46, -9.78, 13.41], [-6.46, -10.4, 15.27], [-6.46, -7.18, 15.27], [-1.62, -7.8, 16.21], [-8.08, -9.78, 16.21], [-8.08, -10.4, 18.07], [-1.62, -7.18, 18.07], [-6.46, -7.8, 19.01], [-6.46, -9.78, 19.01], [-6.46, -10.4, 20.87], [-6.46, -7.18, 20.87], [-1.62, -7.8, 21.8], [-8.08, -9.78, 21.8], [-8.08, -10.39, 23.62], [-1.61, -7.14, 23.68], [-3.23, -7.77, 24.59], [-3.19, -9.74, 24.55], [-6.6, -10.41, 26.39], [-6.44, -7.19, 26.51], [-1.61, -7.7, 27.43], [-8.08, -9.71, 27.56], [-1.62, -5.38, 7.24], [-1.62, -1.99, 6.91], [-6.47, -2.59, 7.71], [-6.47, -4.56, 7.84], [-6.47, -5.21, 9.74], [-6.47, -1.97, 9.67], [-1.62, -2.58, 10.59], [-1.62, -4.56, 10.62], [-1.62, -5.2, 12.47], [-1.62, -1.97, 12.47], [-6.46, -2.6, 13.41], [-6.46, -4.57, 13.41], [-6.46, -5.2, 15.27], [-6.46, -1.97, 15.27], [-1.62, -2.6, 16.21], [-1.62, -4.57, 16.21], [-1.62, -5.2, 18.07], [-1.62, -1.97, 18.07], [-6.46, -2.6, 19.01], [-6.46, -4.57, 19.01], [-6.46, -5.2, 20.87], [-6.46, -1.97, 20.87], [-1.62, -2.6, 21.8], [-1.62, -4.57, 21.8], [-1.62, -5.18, 23.68], [-1.61, -2.0, 23.7], [-3.24, -2.64, 24.59], [-3.22, -4.61, 24.71], [-6.55, -5.18, 26.6], [-6.36, -1.99, 26.47], [-1.62, -2.19, 27.3], [-1.61, -4.18, 27.61], [-1.62, -0.17, 7.24], [-4.85, -12.39, 6.91], [-3.23, -13.0, 7.71], [-3.24, -14.96, 7.84], [-6.47, -0.01, 9.74], [-3.23, -12.37, 9.67], [-4.85, -12.98, 10.59], [-4.85, -14.96, 10.62], [-4.85, -15.6, 12.47], [-4.85, -12.38, 12.47], [-3.23, -13.0, 13.41], [-3.23, -14.98, 13.41], [-3.23, -15.6, 15.27], [-3.23, -12.38, 15.27], [-4.85, -13.0, 16.21], [-4.85, -14.98, 16.21], [-4.85, -15.6, 18.07], [-4.85, -12.38, 18.07], [-3.23, -13.0, 19.01], [-3.23, -14.98, 19.01], [-3.23, -15.6, 20.87], [-3.23, -12.38, 20.87], [-4.85, -13.0, 21.8], [-4.85, -14.98, 21.8], [-1.62, -0.02, 23.66], [-4.85, -12.37, 23.7], [-6.5, -13.05, 24.48], [-6.5, -15.01, 24.55], [-6.43, -0.0, 26.43], [-3.09, -12.39, 26.4], [-4.85, -12.97, 26.72], [-4.85, -14.82, 27.0], [-4.86, -0.17, 7.24], [-8.08, -12.39, 6.91], [-6.47, -13.0, 7.71], [-6.47, -14.96, 7.84], [-3.23, -0.01, 9.74], [-6.47, -12.37, 9.67], [-8.08, -12.98, 10.59], [-8.08, -14.96, 10.62], [-8.08, -15.6, 12.47], [-8.08, -12.38, 12.47], [-6.46, -13.0, 13.41], [-6.46, -14.98, 13.41], [-6.46, -15.6, 15.27], [-6.46, -12.38, 15.27], [-8.08, -13.0, 16.21], [-8.08, -14.98, 16.21], [-8.08, -15.6, 18.07], [-8.08, -12.38, 18.07], [-6.46, -13.0, 19.01], [-6.46, -14.98, 19.01], [-6.46, -15.6, 20.87], [-6.46, -12.38, 20.87], [-8.08, -13.0, 21.8], [-8.08, -14.98, 21.8], [-4.85, -0.07, 23.61], [-8.08, -12.36, 23.63], [-3.19, -13.05, 24.49], [-3.2, -15.01, 24.55], [-3.27, -0.0, 26.42], [-6.61, -12.39, 26.39], [-8.08, -13.11, 27.46], [-8.08, -15.13, 27.53], [-1.6, -6.45, 38.94], [-4.83, -6.45, 39.17], [-4.82, -6.45, 36.04], [-1.59, -6.45, 35.97], [-1.59, -6.51, 32.92], [-4.82, -6.39, 32.88], [-4.82, -6.06, 29.53], [-1.59, -6.59, 29.87], [-4.83, -9.57, 38.94], [-8.06, -9.57, 39.17], [-8.05, -9.57, 36.04], [-4.82, -9.57, 35.97], [-4.82, -9.46, 32.91], [-8.05, -9.6, 32.97], [-8.04, -9.64, 29.75], [-4.82, -9.39, 29.85], [-1.6, -0.21, 38.94], [-4.83, -0.21, 39.17], [-4.82, -0.21, 36.04], [-1.59, -0.21, 35.97], [-1.58, -0.3, 32.86], [-4.82, -0.19, 32.94], [-4.82, -0.06, 29.65], [-1.59, -0.41, 29.75], [-8.06, -12.69, 38.94], [-4.83, -12.69, 39.17], [-4.82, -12.69, 36.04], [-8.06, -12.69, 35.97], [-8.06, -12.72, 32.97], [-4.82, -12.69, 32.96], [-4.81, -12.63, 30.02], [-8.05, -12.63, 29.98], [-4.83, -3.33, 38.94], [-1.59, -3.33, 39.17], [-1.59, -3.33, 36.04], [-4.82, -3.33, 35.97], [-4.82, -3.31, 32.98], [-1.59, -3.4, 32.96], [-1.58, -3.58, 29.81], [-4.82, -3.07, 30.03]], "relaxed_positions_A": [[-4.86, -10.58, 7.24], [-4.85, -7.19, 6.91], [-3.23, -7.8, 7.71], [-3.24, -9.76, 7.84], [-3.23, -10.41, 9.74], [-3.23, -7.17, 9.67], [-4.85, -7.78, 10.59], [-4.85, -9.76, 10.62], [-4.85, -10.4, 12.47], [-4.85, -7.18, 12.47], [-3.23, -7.8, 13.41], [-3.23, -9.78, 13.41], [-3.23, -10.4, 15.27], [-3.23, -7.18, 15.27], [-4.85, -7.8, 16.21], [-4.85, -9.78, 16.21], [-4.85, -10.4, 18.07], [-4.85, -7.18, 18.07], [-3.23, -7.8, 19.01], [-3.23, -9.78, 19.01], [-3.23, -10.4, 20.87], [-3.23, -7.18, 20.87], [-4.85, -7.8, 21.8], [-4.85, -9.78, 21.8], [-4.85, -10.36, 23.72], [-4.85, -7.16, 23.67], [-6.47, -7.77, 24.6], [-6.51, -9.74, 24.55], [-3.08, -10.39, 26.43], [-3.24, -7.16, 26.49], [-4.84, -8.1, 27.23], [-4.85, -9.96, 26.89], [-4.86, -5.38, 7.24], [-4.85, -1.99, 6.91], [-3.23, -2.59, 7.71], [-3.24, -4.56, 7.84], [-3.23, -5.21, 9.74], [-3.23, -1.97, 9.67], [-4.85, -2.58, 10.59], [-4.85, -4.56, 10.62], [-4.85, -5.2, 12.47], [-4.85, -1.97, 12.47], [-3.23, -2.6, 13.41], [-3.23, -4.57, 13.41], [-3.23, -5.2, 15.27], [-3.23, -1.97, 15.27], [-4.85, -2.6, 16.21], [-4.85, -4.57, 16.21], [-4.85, -5.2, 18.07], [-4.85, -1.97, 18.07], [-3.23, -2.6, 19.01], [-3.23, -4.57, 19.01], [-3.23, -5.2, 20.87], [-3.23, -1.97, 20.87], [-4.85, -2.6, 21.8], [-4.85, -4.57, 21.8], [-4.85, -5.19, 23.71], [-4.85, -2.03, 23.66], [-6.46, -2.64, 24.59], [-6.47, -4.6, 24.71], [-3.14, -5.16, 26.63], [-3.34, -1.98, 26.45], [-4.84, -2.8, 27.46], [-4.84, -4.94, 27.6], [-8.09, -10.58, 7.24], [-1.62, -7.19, 6.91], [-6.47, -7.8, 7.71], [-6.47, -9.76, 7.84], [-6.47, -10.41, 9.74], [-6.47, -7.17, 9.67], [-1.62, -7.78, 10.59], [-8.08, -9.76, 10.62], [-8.08, -10.4, 12.47], [-1.62, -7.18, 12.47], [-6.46, -7.8, 13.41], [-6.46, -9.78, 13.41], [-6.46, -10.4, 15.27], [-6.46, -7.18, 15.27], [-1.62, -7.8, 16.21], [-8.08, -9.78, 16.21], [-8.08, -10.4, 18.07], [-1.62, -7.18, 18.07], [-6.46, -7.8, 19.01], [-6.46, -9.78, 19.01], [-6.46, -10.4, 20.87], [-6.46, -7.18, 20.87], [-1.62, -7.8, 21.8], [-8.08, -9.78, 21.8], [-8.08, -10.39, 23.63], [-1.61, -7.14, 23.66], [-3.22, -7.77, 24.6], [-3.18, -9.74, 24.55], [-6.61, -10.39, 26.42], [-6.45, -7.16, 26.49], [-1.61, -7.67, 27.44], [-8.07, -9.68, 27.55], [-1.62, -5.38, 7.24], [-1.62, -1.99, 6.91], [-6.47, -2.59, 7.71], [-6.47, -4.56, 7.84], [-6.47, -5.21, 9.74], [-6.47, -1.97, 9.67], [-1.62, -2.58, 10.59], [-1.62, -4.56, 10.62], [-1.62, -5.2, 12.47], [-1.62, -1.97, 12.47], [-6.46, -2.6, 13.41], [-6.46, -4.57, 13.41], [-6.46, -5.2, 15.27], [-6.46, -1.97, 15.27], [-1.62, -2.6, 16.21], [-1.62, -4.57, 16.21], [-1.62, -5.2, 18.07], [-1.62, -1.97, 18.07], [-6.46, -2.6, 19.01], [-6.46, -4.57, 19.01], [-6.46, -5.2, 20.87], [-6.46, -1.97, 20.87], [-1.62, -2.6, 21.8], [-1.62, -4.57, 21.8], [-1.61, -5.18, 23.69], [-1.61, -1.99, 23.69], [-3.24, -2.63, 24.59], [-3.22, -4.6, 24.71], [-6.54, -5.16, 26.63], [-6.35, -1.98, 26.45], [-1.61, -2.2, 27.27], [-1.61, -4.17, 27.6], [-1.62, -0.17, 7.24], [-4.85, -12.39, 6.91], [-3.23, -13.0, 7.71], [-3.24, -14.96, 7.84], [-6.47, -0.01, 9.74], [-3.23, -12.37, 9.67], [-4.85, -12.98, 10.59], [-4.85, -14.96, 10.62], [-4.85, -15.6, 12.47], [-4.85, -12.38, 12.47], [-3.23, -13.0, 13.41], [-3.23, -14.98, 13.41], [-3.23, -15.6, 15.27], [-3.23, -12.38, 15.27], [-4.85, -13.0, 16.21], [-4.85, -14.98, 16.21], [-4.85, -15.6, 18.07], [-4.85, -12.38, 18.07], [-3.23, -13.0, 19.01], [-3.23, -14.98, 19.01], [-3.23, -15.6, 20.87], [-3.23, -12.38, 20.87], [-4.85, -13.0, 21.8], [-4.85, -14.98, 21.8], [-1.61, -0.01, 23.68], [-4.85, -12.37, 23.69], [-6.51, -13.05, 24.49], [-6.5, -15.01, 24.55], [-6.42, 0.02, 26.45], [-3.08, -12.38, 26.38], [-4.85, -12.92, 26.73], [-4.84, -14.78, 27.0], [-4.86, -0.17, 7.24], [-8.08, -12.39, 6.91], [-6.47, -13.0, 7.71], [-6.47, -14.96, 7.84], [-3.23, -0.01, 9.74], [-6.47, -12.37, 9.67], [-8.08, -12.98, 10.59], [-8.08, -14.96, 10.62], [-8.08, -15.6, 12.47], [-8.08, -12.38, 12.47], [-6.46, -13.0, 13.41], [-6.46, -14.98, 13.41], [-6.46, -15.6, 15.27], [-6.46, -12.38, 15.27], [-8.08, -13.0, 16.21], [-8.08, -14.98, 16.21], [-8.08, -15.6, 18.07], [-8.08, -12.38, 18.07], [-6.46, -13.0, 19.01], [-6.46, -14.98, 19.01], [-6.46, -15.6, 20.87], [-6.46, -12.38, 20.87], [-8.08, -13.0, 21.8], [-8.08, -14.98, 21.8], [-4.85, -0.06, 23.63], [-8.08, -12.35, 23.62], [-3.19, -13.05, 24.5], [-3.19, -15.01, 24.55], [-3.26, 0.02, 26.45], [-6.62, -12.38, 26.38], [-8.08, -13.12, 27.45], [-8.08, -15.13, 27.53], [-1.6, -6.45, 38.97], [-4.83, -6.45, 39.19], [-4.83, -6.45, 36.07], [-1.6, -6.45, 35.99], [-1.6, -6.49, 32.94], [-4.83, -6.4, 32.88], [-4.83, -6.08, 29.59], [-1.6, -6.56, 29.86], [-4.83, -9.57, 38.97], [-8.06, -9.57, 39.19], [-8.06, -9.57, 36.07], [-4.83, -9.57, 35.99], [-4.83, -9.48, 32.92], [-8.06, -9.59, 32.98], [-8.06, -9.62, 29.77], [-4.83, -9.44, 29.8], [-1.6, -0.21, 38.97], [-4.83, -0.2, 39.19], [-4.83, -0.21, 36.07], [-1.6, -0.2, 35.99], [-1.6, -0.29, 32.9], [-4.83, -0.18, 32.96], [-4.83, -0.06, 29.69], [-1.6, -0.37, 29.73], [-8.07, -12.69, 38.97], [-4.83, -12.69, 39.19], [-4.83, -12.69, 36.07], [-8.06, -12.69, 35.99], [-8.06, -12.7, 33.0], [-4.83, -12.69, 32.97], [-4.83, -12.68, 30.04], [-8.06, -12.63, 29.98], [-4.83, -3.33, 38.97], [-1.6, -3.33, 39.19], [-1.59, -3.33, 36.07], [-4.83, -3.32, 35.99], [-4.83, -3.3, 33.0], [-1.6, -3.38, 32.97], [-1.6, -3.54, 29.82], [-4.83, -3.07, 30.03]], "largest_force_eV_per_A": 0.016}, "notes_on_the_results": {"warnings": ["The Fermi level has reached r²SCAN's own conduction band, whose carriers hold it back, so the barriers are less sure. The edges are read just behind the relaxed atoms.", "YSb has few states at its Fermi level, which its faces, strain or doping can therefore move, and it's calculated without spin–orbit coupling. On this k-mesh its slab shows a gap of 0.26 eV, within which that level is unsure, and the standard errors allow half of it."]}, "run_times": ["structure search with the learned potential PET-MAD and D3 (232 atoms): 437 s on 16 vCPUs (AMD EPYC).", "r²SCAN+rVV10 potentials and edges of a bulk crystal in our DFT code (4 atoms): 4 s on 16 vCPUs (AMD EPYC).", "HSE06 band edges of a bulk crystal in our DFT code (4 atoms): 13 s on 16 vCPUs (Intel Xeon).", "r²SCAN+rVV10 relaxation of a slab in our DFT code, 3 runs (40 to 232 atoms): 52 to 1,277 s each on 16 vCPUs (Intel Xeon).", "r²SCAN+rVV10 single point of a slab in our DFT code (232 atoms): 285 s on 60 vCPUs (Intel Xeon).", "r²SCAN+rVV10 single point of a slab in our DFT code, 2 runs (40 to 192 atoms): 43 to 270 s each on 16 vCPUs (Intel Xeon)."]}